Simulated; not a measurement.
{"formula": "BaNi6Ga4", "space_group": "P-6m2", "property": "orbital make-up of the electronic states", "method": {"name": "r²SCAN, with Löwdin's projections of the states", "program": "our DFT code", "known_error": "In our tests on 61 crystals, our DFT code and VASP agreed within 0.05 eV on a centre and 1 point on a share nine times in ten, but another choice of orbitals often changes a share by 10 to 60% of itself, and typically moves a centre by 0.1 eV, or by 0.3 for an early metal's d and 0.7 for a metal's p."}, "notes": ["Our DFT code projects the states on free atoms' orbitals, made orthogonal by Löwdin's method, and our own script averages over energy, so counts and shares are approximate.", "A shell's centre is the mean energy of the middle 80% of its filled states, over all its element's atoms, and its marks are the means around their 10% and 90% points. Its count includes its share of the bonds, so a formally empty shell has one too.", "Energies are from the Fermi level, and states are counted down to −12 eV, or −17 for Ba 5p, Ga 4s and Ga 4p. A shell may have gaps between its marks, so its centre is a mean and needn't be a level. Weight in a distant band can pull a mark far out, and the centre too.", "Densities of states are of both spins, and are converged to about 5%, except beside narrow peaks and in dips. Those at the Fermi level are averaged over about 0.1 eV, so beside a steep edge they take in its tail.", "The rest of the states lies in shells that aren't named, such as most elements' outer s, or in no orbital, as between the atoms. Most metals' empty p shells aren't projected on, so their neighbours' counts and shares take in part of that weight.", "The empty d shell of Ba is projected on for the shares, and not for the counts.", "The d shell of Ba is wide enough to take in part of the neighbours' states, so its weight at the Fermi level can be too high.", "These states are calculated without spin–orbit coupling, which would split Ba 5p."], "values": {"filled_shells": {"Ba 5p": {"electrons_per_atom": 5.9, "centre_eV": -12.94, "lower_mark_eV": -13.4, "upper_mark_eV": -10.1}, "Ni 3d": {"electrons_per_atom": 8.9, "centre_eV": -1.81, "lower_mark_eV": -3.2, "upper_mark_eV": -0.9}, "Ga 4s": {"electrons_per_atom": 1.3, "centre_eV": -6.79, "lower_mark_eV": -9.7, "upper_mark_eV": -2.4}, "Ga 4p": {"electrons_per_atom": 2.5, "centre_eV": -3.5, "lower_mark_eV": -8.1, "upper_mark_eV": -1.0}}, "states_at_the_fermi_level_per_eV_per_atom": 0.56, "mean_states_per_eV_per_atom_in_ranges_from_the_fermi_level": {"−1.5 to 0 eV": 1.52, "−0.3 to 0 eV": 0.49, "0 to 0.3 eV": 0.57, "0 to 1.5 eV": 0.47}, "shares_at_the_fermi_level_percent": {"Ni 3d": 58, "Ga 4p": 23, "Ba 5d": 8, "Ga 4s": 4, "the rest": 7}, "states_at_the_fermi_level_per_eV_per_atom_of_its_element": {"Ba 5d": 0.47, "Ni 3d": 0.59, "Ga 4s": 0.065, "Ga 4p": 0.36}}, "structure": {"cell": {"a": 6.938, "c": 3.838}, "sites": [["Ba", "1a", 0, 0, 0], ["Ni", "3j", 0.5341, 0.4659, 0], ["Ni", "3k", 0.2122, 0.7878, 0.5], ["Ga", "1c", "1/3", "2/3", 0], ["Ga", "3k", 0.7951, 0.2049, 0.5]], "relaxed_in": "r²SCAN", "starting_structure": "a guess, made by putting other elements into a known structure and scaling its cell"}, "ground_state": {"method": "r²SCAN", "program": "our DFT code", "energy_above_hull_meV_per_atom": 140, "magnetic_order": "none"}, "notes_on_the_results": {"notes": ["Within 1.5 eV of the Fermi level the density of states, per eV and atom and averaged over about 0.1 eV, is highest (3.93) at −1.30 eV. It stays above half of that from −1.78 to −1.07 eV, which reaches beyond those 1.5 eV. Within 1.5 eV of the Fermi level it is lowest (0.29) at the upper end of that range."]}, "run_times": {"this_property": ["Our DFT code, r²SCAN single point with density of states, 2 runs (11 atoms, 324 k-points, 2,057-point k-mesh for the density of states): 31 to 46 s each on 16 vCPUs (Intel Xeon).", "Of these, the runs added for the analysis of the shells (methods run: r²SCAN) used 8.3 vCPU-minutes.", "Of these, the runs added for the analysis of the Fermi level (methods run: r²SCAN) used 12 vCPU-minutes.", "A calculation may also rest on runs that weren't added for it."]}}